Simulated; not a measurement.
{"formula": "CsRa2BiO5", "space_group": "Immm", "property": "effective masses", "method": {"name": "r²SCAN without spin–orbit coupling or phonons, as the bare bands' conductivity masses, averaged over each edge's carriers at 300 K", "program": "The DFT code and BoltzTraP2 26.3.1", "known_error": "In our tests against HSE06 with spin–orbit coupling, r²SCAN's mean masses were 8% off for the electrons of 12 semiconductors and 13% off for the holes of nine, which were mostly too light."}, "notes": ["A carrier's mass is the harmonic mean over directions.", "The distance to the next band is the least at one k-point, among the states within 0.1 eV of the edge.", "Coordinates of k are in the reciprocal axes of the conventional cell.", "The remaining notes are on the crystal's structure and ground state.", "Nearly all the compounds of Ra from which the hull is built are copies of like elements' compounds, so a missing competing phase is likelier than usual.", "The gap in r²SCAN is typically 20 to 30% too narrow, by our tests."], "structure": {"cell": {"a": 4.375, "b": 6.81, "c": 12.376}, "sites": [["Cs", "2a", 0, 0, 0], ["Ra", "4j", 0.5, 0, 0.2747], ["Bi", "2c", 0.5, 0.5, 0], ["O", "2d", 0.5, 0, 0.5], ["O", "8l", 0, 0.2097, 0.3735]], "relaxed_in": "r²SCAN", "starting_structure": "a guess, made by putting other elements into a known structure and scaling its cell"}, "values": {"electron_mass_mₑ": 0.6, "electron_masses_by_direction_mₑ": {"along c": 0.48, "along a": 0.52, "along b": 0.98}, "electron_density_of_states_mass_mₑ": 0.59, "effective_density_of_conduction_states_at_300_K_per_cm3": 1.1e+19, "conduction_bottom_at": "Γ", "distance_to_the_next_conduction_band_eV": 2.51, "hole_mass_mₑ": 2.5, "hole_masses_by_direction_mₑ": {"along c": 1.6, "along a": 3.3, "along b": 3.6}, "hole_density_of_states_mass_mₑ": 5.5, "effective_density_of_valence_states_at_300_K_per_cm3": 3.2e+20, "valence_top_at": "near k = (0, 0.53, 0)", "distance_to_the_next_valence_band_eV": 0.08}, "ground_state": {"method": "r²SCAN", "program": "dft", "energy_above_hull_meV_per_atom": 0, "magnetic_order": "none"}, "run_times": {"this_property": ["r²SCAN single point with band energies, 2 runs (9 atoms, 48 k-points): 12 s (bands at 58 k-points) and 14 s (bands at 1 k-point) on 4 vCPUs (Intel Xeon).", "r²SCAN single point with band energies, 4 runs (9 atoms, 48 k-points): from 14 s (bands at 259 k-points) to 20 s (bands at 320 k-points) on 16 vCPUs (Intel Xeon), summing to 67 s.", "BoltzTraP2, band interpolation and Boltzmann transport (9 atoms, 5 bands, 558 irreducible k-points): 9 s on 4 vCPUs (AMD EPYC).", "Together these used 20 vCPU-minutes."]}}